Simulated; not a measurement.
{"series": "Adsorption of the compounds MCp2 on β-Si₃N₄(0001) with 6.0 NH₂ and 6.0 NH per nm²", "what_changes": "the central atom M", "about": "These values are gathered from the members' own records, and the series may have further members that aren't given here. A pair of members is compared in the methods that have both. The methods disagree on it if two put it in opposite orders, each by more than any stated margin, and it's otherwise too close to tell if one is within that margin. Signs are counted likewise. A percentage is null where the mean size is within the margin. Agreement between methods doesn't show that they're right.", "quantities": [{"quantity": "adsorption energy, in eV", "methods_and_checks": ["Plane-wave PAW DFT, with one adsorbate in a periodic slab's cell. A learned potential proposed the poses, r²SCAN+rVV10 relaxed the best, and the other functionals took its lowest structure, which they relaxed again on metals and left as it was elsewhere, so another form may be lower in them. Each value is for the lowest structure found in which the adsorbate stays whole, counted from the clean slab and the free adsorbate, and is negative for binding. A member that reacted in every start, or in effect in its lowest structure, is missing. Reactions weren't searched for and no barrier was calculated, so a member with no remark on a lower product may be only metastable too. Members can also differ in their cell, as each one's coverage shows, and unlike surfaces in their slab's thickness and in how fully they're ended."], "members": [{"member": "MgCp2", "note": "0.7 per nm²; Mg bonded to the surface's N at 2.17 Å, with 3 Mg–C bonds much stretched; its class is unchecked against measurements; its own record has a doubt", "r²SCAN+rVV10": -0.73, "rev-vdW-DF2": -0.61, "RPBE-D3": -0.9, "HSE06-D3": -0.85, "ωB97M-V": -0.81}, {"member": "CoCp2", "note": "0.7 per nm²; no bond to the surface; its class is unchecked against measurements", "r²SCAN+rVV10": -0.53, "rev-vdW-DF2": -0.44, "RPBE-D3": -0.52, "HSE06-D3": -0.56, "ωB97M-V": -0.58}, {"member": "NiCp2", "note": "0.7 per nm²; no bond to the surface; its class is unchecked against measurements", "r²SCAN+rVV10": -0.52, "rev-vdW-DF2": -0.44, "RPBE-D3": -0.52, "HSE06-D3": -0.56, "ωB97M-V": -0.57}, {"member": "RuCp2", "note": "0.7 per nm²; no bond to the surface; its class is unchecked against measurements", "r²SCAN+rVV10": -0.56, "rev-vdW-DF2": -0.47, "RPBE-D3": -0.57, "HSE06-D3": -0.62, "ωB97M-V": -0.62}], "agreement": {"margin": 0.05, "all methods": {"on_each_member's_sign": {"agree": 4, "disagree": 0}, "on_each_pair's_order": {"agree": 3, "disagree": 0, "too_close_to_tell": 3}}, "rev-vdW-DF2 against r²SCAN+rVV10": {"on_each_member's_sign": {"agree": 4, "disagree": 0}, "on_each_pair's_order": {"agree": 3, "disagree": 0, "too_close_to_tell": 3}, "mean_difference": 0.095, "mean_absolute_difference_as_percent_of_the_mean_size": 16.2, "mean_absolute_difference_in_changes_between_members_as_percent_of_their_mean_size": 18.2}, "RPBE-D3 against r²SCAN+rVV10": {"on_each_member's_sign": {"agree": 4, "disagree": 0}, "on_each_pair's_order": {"agree": 3, "disagree": 0, "too_close_to_tell": 3}, "mean_difference": -0.0425, "mean_absolute_difference_as_percent_of_the_mean_size": 8.1, "mean_absolute_difference_in_changes_between_members_as_percent_of_their_mean_size": 83.3}, "HSE06-D3 against r²SCAN+rVV10": {"on_each_member's_sign": {"agree": 4, "disagree": 0}, "on_each_pair's_order": {"agree": 3, "disagree": 0, "too_close_to_tell": 3}, "mean_difference": -0.0625, "mean_absolute_difference_as_percent_of_the_mean_size": 10.7, "mean_absolute_difference_in_changes_between_members_as_percent_of_their_mean_size": 43.9}, "ωB97M-V against r²SCAN+rVV10": {"on_each_member's_sign": {"agree": 4, "disagree": 0}, "on_each_pair's_order": {"agree": 3, "disagree": 0, "too_close_to_tell": 3}, "mean_difference": -0.06, "mean_absolute_difference_as_percent_of_the_mean_size": 10.3, "mean_absolute_difference_in_changes_between_members_as_percent_of_their_mean_size": 15.2}}}]}